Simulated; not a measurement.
{"series": "Pairs of a vacancy of O with a defect on a site of O in bixbyite Y2O3, at the charge -1", "what_changes": "the partner", "about": "These values are gathered from the members' own records, and the series may have further members that aren't given here. A pair of members is compared in the methods that have both. The methods disagree on it if two put it in opposite orders, each by more than any stated margin, and it's otherwise too close to tell if one is within that margin. Signs are counted likewise. A percentage is null where the mean size is within the margin. Agreement between methods doesn't show that they're right.", "quantities": [{"quantity": "the relaxation volume with the Fermi level tied to the valence band's edge, in Å³", "methods_and_checks": ["Plane-wave PAW DFT, from supercells' stresses, with each method on its own lattice. Against measurements, and as a share of their mean size, HSE06 missed the volumes of 12 dopants in Si, Ge, GaAs and diamond by 20% on average, the pressure shifts of 16 levels in Si, Ge, GaAs and InP by 19%, and the traceless dipoles of 6 defects in Si and diamond by 26%, with every clear sign right. Most of those levels' shifts are largely the band's own. No other host was checked, and so no oxide or nitride."], "members": [{"member": "N on a site of O", "HSE06": 5.3, "DD-r²SCAN": 5.3, "r²SCAN": 5.3}, {"member": "a vacancy of O", "HSE06": 4.3, "DD-r²SCAN": 4.4, "r²SCAN": 4.2}], "agreement": {"margin": 0.7, "all methods": {"on_each_member's_sign": {"agree": 2, "disagree": 0}, "on_each_pair's_order": {"agree": 1, "disagree": 0}}, "DD-r²SCAN against HSE06": {"on_each_member's_sign": {"agree": 2, "disagree": 0}, "on_each_pair's_order": {"agree": 1, "disagree": 0}, "mean_difference": 0.05, "mean_absolute_difference_as_percent_of_the_mean_size": 1.0, "mean_absolute_difference_in_changes_between_members_as_percent_of_their_mean_size": 10.0}, "r²SCAN against HSE06": {"on_each_member's_sign": {"agree": 2, "disagree": 0}, "on_each_pair's_order": {"agree": 1, "disagree": 0}, "mean_difference": -0.05, "mean_absolute_difference_as_percent_of_the_mean_size": 1.0, "mean_absolute_difference_in_changes_between_members_as_percent_of_their_mean_size": 10.0}}}]}